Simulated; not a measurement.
{"series": "Light impurities in RhSi, at Si vacancies", "what_changes": "the guest", "about": "These values are gathered from the members' own records, and the series may have further members that aren't given here. A pair of members is compared in the methods that have both. The methods disagree on it if two put it in opposite orders, each by more than any stated margin, and it's otherwise too close to tell if one is within that margin. Signs are counted likewise. A percentage is null where the mean size is within the margin. Agreement between methods doesn't show that they're right.", "quantities": [{"quantity": "the static solution energy from the guest's element, with the removed atom going to its own pure element, in eV", "methods_and_checks": ["Calculated in VASP, in an ideal crystal, at r²SCAN's structures, which began from learned potentials' searches. The other methods are single points. We found no sound measurement for this sort of guest and host, so these values are unchecked."], "members": [{"member": "H", "note": "The guest's element is taken as H₂ gas.", "r²SCAN": 2.58, "r²SCAN+rVV10": 2.66, "PBEsol": 2.62, "RPBE": 2.55}, {"member": "He", "note": "The guest's element is taken as He gas.", "r²SCAN": 4.35, "r²SCAN+rVV10": 4.49, "PBEsol": 4.62, "RPBE": 4.27}, {"member": "B", "note": "The guest's element is taken as α-rhombohedral B.", "r²SCAN": 2.03, "r²SCAN+rVV10": 2.04, "PBEsol": 2.04, "RPBE": 1.94}, {"member": "C", "note": "The guest's element is taken as diamond, which is not its standard state.", "r²SCAN": 4.21, "r²SCAN+rVV10": 4.25, "PBEsol": 4.29, "RPBE": 4.01}, {"member": "N", "note": "The guest's element is taken as N₂ gas.", "r²SCAN": 4.01, "r²SCAN+rVV10": 4.0, "PBEsol": 4.16, "RPBE": 4.19}, {"member": "O", "note": "The guest's element is taken as O₂ gas.", "r²SCAN": 1.52, "r²SCAN+rVV10": 1.56, "PBEsol": 1.84, "RPBE": 1.74}, {"member": "P", "note": "The guest's element is taken as P₂ gas, which is not its standard state. In the lowest interstitial at least one of the host's atoms has left its own site, which may take a high barrier. The values assume that such an atom stays near, though it may go off altogether and leave the guest with a vacancy. By the quicker settings, the guest in the undisturbed crystal lies about 0.8 eV higher, and would have a higher solution energy, a stronger binding to vacancies and perhaps a lower barrier, by up to that much. Its own record lists a doubt.", "r²SCAN": -0.78, "r²SCAN+rVV10": -0.95, "PBEsol": -0.89, "RPBE": -0.39}, {"member": "S", "note": "The guest's element is taken as S₂ gas, which is not its standard state.", "r²SCAN": 0.74, "r²SCAN+rVV10": 0.58, "PBEsol": 0.64, "RPBE": 1.07}, {"member": "Cl", "note": "The guest's element is taken as Cl₂ gas.", "r²SCAN": 2.93, "r²SCAN+rVV10": 2.83, "PBEsol": 3.13, "RPBE": 3.3}, {"member": "Ar", "note": "The guest's element is taken as Ar gas. Its own record lists a doubt.", "r²SCAN": 7.48, "r²SCAN+rVV10": 7.45, "PBEsol": 7.62, "RPBE": 7.68}, {"member": "Br", "note": "The guest's element is taken as Br₂ gas, which is not its standard state. In the lowest interstitial at least one of the host's atoms has left its own site, which may take a high barrier. The values assume that such an atom stays near, though it may go off altogether and leave the guest with a vacancy. Its own record lists a doubt.", "r²SCAN": 3.36, "r²SCAN+rVV10": 3.24, "PBEsol": 3.37, "RPBE": 3.64}, {"member": "I", "note": "The guest's element is taken as I₂ gas, which is not its standard state. In the lowest interstitial at least one of the host's atoms has left its own site, which may take a high barrier. The values assume that such an atom stays near, though it may go off altogether and leave the guest with a vacancy. Its own record lists a doubt.", "r²SCAN": 3.71, "r²SCAN+rVV10": 3.53, "PBEsol": 3.55, "RPBE": 3.91}], "agreement": {"margin": 0.03, "all methods": {"on_each_member's_sign": {"agree": 12, "disagree": 0}, "on_each_pair's_order": {"agree": 65, "disagree": 1}}, "r²SCAN+rVV10 against r²SCAN": {"on_each_member's_sign": {"agree": 12, "disagree": 0}, "on_each_pair's_order": {"agree": 66, "disagree": 0}, "mean_difference": -0.0383, "mean_absolute_difference_as_percent_of_the_mean_size": 2.9, "mean_absolute_difference_in_changes_between_members_as_percent_of_their_mean_size": 5.3}, "PBEsol against r²SCAN": {"on_each_member's_sign": {"agree": 12, "disagree": 0}, "on_each_pair's_order": {"agree": 66, "disagree": 0}, "mean_difference": 0.0708, "mean_absolute_difference_as_percent_of_the_mean_size": 4.2, "mean_absolute_difference_in_changes_between_members_as_percent_of_their_mean_size": 7.7}, "RPBE against r²SCAN": {"on_each_member's_sign": {"agree": 12, "disagree": 0}, "on_each_pair's_order": {"agree": 65, "disagree": 1}, "mean_difference": 0.147, "mean_absolute_difference_as_percent_of_the_mean_size": 6.8, "mean_absolute_difference_in_changes_between_members_as_percent_of_their_mean_size": 9.7}}}, {"quantity": "the static binding energy of an interstitial guest to the vacancy, positive where they attract, in eV", "methods_and_checks": ["Calculated in VASP, in an ideal crystal, at r²SCAN's structures, which began from learned potentials' searches. The other methods are single points. We found no sound measurement for this sort of guest and host, so these values are unchecked."], "members": [{"member": "H", "r²SCAN": 1.15, "r²SCAN+rVV10": 1.19, "PBEsol": 1.14, "RPBE": 1.01}, {"member": "He", "r²SCAN": 2.48, "r²SCAN+rVV10": 2.49, "PBEsol": 2.25, "RPBE": 2.26}, {"member": "B", "r²SCAN": 2.43, "r²SCAN+rVV10": 2.57, "PBEsol": 2.62, "RPBE": 2.18}, {"member": "C", "r²SCAN": 2.06, "r²SCAN+rVV10": 2.23, "PBEsol": 2.32, "RPBE": 1.85}, {"member": "N", "r²SCAN": 1.1, "r²SCAN+rVV10": 1.19, "PBEsol": 1.08, "RPBE": 0.94}, {"member": "O", "r²SCAN": 1.77, "r²SCAN+rVV10": 1.83, "PBEsol": 1.7, "RPBE": 1.67}, {"member": "P", "note": "In the lowest interstitial at least one of the host's atoms has left its own site, which may take a high barrier. The values assume that such an atom stays near, though it may go off altogether and leave the guest with a vacancy. By the quicker settings, the guest in the undisturbed crystal lies about 0.8 eV higher, and would have a higher solution energy, a stronger binding to vacancies and perhaps a lower barrier, by up to that much. Its own record lists a doubt.", "r²SCAN": 5.38, "r²SCAN+rVV10": 5.55, "PBEsol": 5.71, "RPBE": 5.04}, {"member": "S", "r²SCAN": 5.34, "r²SCAN+rVV10": 5.55, "PBEsol": 5.55, "RPBE": 4.88}, {"member": "Cl", "r²SCAN": 5.1, "r²SCAN+rVV10": 5.25, "PBEsol": 5.05, "RPBE": 4.59}, {"member": "Ar", "note": "Its own record lists a doubt.", "r²SCAN": 4.76, "r²SCAN+rVV10": 4.9, "PBEsol": 4.69, "RPBE": 4.32}, {"member": "Br", "note": "In the lowest interstitial at least one of the host's atoms has left its own site, which may take a high barrier. The values assume that such an atom stays near, though it may go off altogether and leave the guest with a vacancy. Its own record lists a doubt.", "r²SCAN": 5.26, "r²SCAN+rVV10": 5.44, "PBEsol": 5.56, "RPBE": 4.87}, {"member": "I", "note": "In the lowest interstitial at least one of the host's atoms has left its own site, which may take a high barrier. The values assume that such an atom stays near, though it may go off altogether and leave the guest with a vacancy. Its own record lists a doubt.", "r²SCAN": 5.3, "r²SCAN+rVV10": 5.48, "PBEsol": 5.55, "RPBE": 4.89}], "agreement": {"margin": 0.03, "all methods": {"on_each_member's_sign": {"agree": 12, "disagree": 0}, "on_each_pair's_order": {"agree": 59, "disagree": 2, "too_close_to_tell": 5}}, "r²SCAN+rVV10 against r²SCAN": {"on_each_member's_sign": {"agree": 12, "disagree": 0}, "on_each_pair's_order": {"agree": 63, "disagree": 1, "too_close_to_tell": 2}, "mean_difference": 0.128, "mean_absolute_difference_as_percent_of_the_mean_size": 3.7, "mean_absolute_difference_in_changes_between_members_as_percent_of_their_mean_size": 3.5}, "PBEsol against r²SCAN": {"on_each_member's_sign": {"agree": 12, "disagree": 0}, "on_each_pair's_order": {"agree": 61, "disagree": 2, "too_close_to_tell": 3}, "mean_difference": 0.0908, "mean_absolute_difference_as_percent_of_the_mean_size": 4.7, "mean_absolute_difference_in_changes_between_members_as_percent_of_their_mean_size": 10.4}, "RPBE against r²SCAN": {"on_each_member's_sign": {"agree": 12, "disagree": 0}, "on_each_pair's_order": {"agree": 63, "disagree": 0, "too_close_to_tell": 3}, "mean_difference": -0.302, "mean_absolute_difference_as_percent_of_the_mean_size": 8.6, "mean_absolute_difference_in_changes_between_members_as_percent_of_their_mean_size": 8.1}}}]}